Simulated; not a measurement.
{"property": "cleavage with guests", "host": "RuAl", "host_structure": "B2", "plane": "(1 1 0)", "guest": "C between sites", "coverage": "1.99 per nm², which is 1 in 4 of the plane's own cells", "series": ["The cleavage of B2 RuAl on (1 1 0), with guests between sites, 1 in 4 cells", "The cleavage of B2 RuAl on (1 1 0), with C between sites"], "definition": "The guests lie in an ordered sheet at the cut. The work of separation is the energy to part the crystal at a cut, per unit area, and so is the sum of the two new faces' energies. The rigid one moves the two sides apart with no atom relaxed, and the traction is its slope with the opening. The relaxed work's change for each guest is the guest's energy on the new face less that in the crystal, which is the segregation energy in Rice and Wang's theory of embrittlement. A negative one weakens the crystal. The number of guests is fixed, as in a fast fracture, and every cell is neutral. The relaxed work takes them from their lowest form in the crystal to their lowest on a face, and the rigid one parts the crystal as it has relaxed around them. The rigid values are those of one cut. The cut one layer further along, or one that leaves the guests on the other half, can be weaker. Other defects of the same atoms in the crystal, such as a guest on a host atom's site, with that atom pushed out, weren't searched, and may be lower. The z axis is the plane's normal, so a slab's upper face is (1 1 0).", "method": "r²SCAN in VASP 6.6.1 (a patched build), on 56 sites that are 14.8 Å thick, in a cell of 7.30 × 7.30 Å at 71°, with about 12.5 Å of vacuum once they're apart. The learned potential PET-MAD ranked the plane's cuts, of which r²SCAN's lowest was taken, and searched the clean faces for a reconstruction in this cell. It then relaxed the guest from a grid over the faces and from just under them, and from the crystal's empty spheres near the cut, in 174 relaxations. r²SCAN relaxed the lowest forms, and every value and structure here is DFT's. In the crystal the plane's lattice and the cell's lean were held, and its height relaxed on the coarser mesh, so the traction at no opening isn't quite zero. Moments were tried with the guest in the crystal and on a face. In the guest's relaxations, the host's own atoms were given moments only on a face whose clean form has some. Proposed forms in which a layer peels off were left out, since in a metastable crystal they begin another phase. So were clean faces on which the search's heat or hard shakes had put an atom on another element's site, or sunk one metal below another, which takes diffusion. The slab's middle, with 8 of its atoms, was held as in the crystal. The rest was relaxed on 12 k-points, and the energy is on 32 k-points, with Methfessel–Paxton smearing of 0.2 eV and, where its faces differ, a dipole correction. A relaxation had that only if the slab has a gap and its two vacuum levels differ by over 1 eV. The closed cell has the same points in the plane, and its cut was opened by lengthening its third vector, with fewer points along that as it opens, which can move the curve's tail by up to 3% of the work. All values are from plane waves to 600 eV and the PAW datasets Ru_sv_GW, Al and C_GW_new. Stresses were corrected for the basis's Pulay stress. Moments, parallel on each face, were tried on any d elements among the atoms that lose bonds. A magnetic state is given if it's over 4 meV lower, so where moments are just setting in, a traction can be too high by a few per cent of the peak. PBEsol, RPBE and r²SCAN+rVV10 repeated the key energies, and the traction at r²SCAN's peak, as single points on its structures, strained to their own lattices, but for r²SCAN+rVV10, which is on r²SCAN's. The other functionals had the starting moments of r²SCAN's magnetic states, and tried no others. Bader's charges are from critic2. Neighbours are listed out to 3.15 Å, or to 1.22 times the nearest one's distance if that is more, and gaps are those on the k-mesh. There is no spin–orbit coupling, zero-point motion or temperature.", "known_errors": "Values of this sort haven't been checked against measurements. In a few tests, a finer k-mesh, a thicker slab or single points in a second code, our DFT code, moved a guest's change in the relaxed work by about 0.01 eV, or under 1% of its cell's work. A harder search of 9 random cases moved none by over 0.01 eV. Those forms are included, but a face, or a guest on a site, may have a lower one too. The changes in the rigid work and the traction depend far more on the guest's form, and on how it lies to the cut: with N in AlN, two equally low forms give the first as 0.0 and −1.0 eV. ", "doubts": ["Some of these results are doubtful; see the notes after them."], "change_in_the_relaxed_work_eV_per_guest": {"r2SCAN": -0.98, "PBEsol": -0.92, "RPBE": -0.99, "r2SCAN+rVV10": -0.95}, "agreement_on_that_change": "The methods agree on the sign. They span 0.07 eV, or 7% of their mean size.", "change_in_the_relaxed_work_percent": {"r2SCAN": -6.4, "PBEsol": -5.8, "RPBE": -7.5, "r2SCAN+rVV10": -5.6}, "change_in_the_rigid_work_eV_per_guest": {"r2SCAN": 0.8, "PBEsol": 0.93, "RPBE": 0.7, "r2SCAN+rVV10": 0.85}, "change_in_the_peak_traction_percent": {"r2SCAN": 8.2, "PBEsol": 10.1, "RPBE": 9.7, "r2SCAN+rVV10": 8.1}, "agreement_on_the_traction's_change": "The methods agree on the sign. They span 2 percentage points, or 22% of their mean size.", "relaxed_work_of_separation_J_per_m2": {"with_guests": {"r2SCAN": 4.56, "PBEsol": 4.77, "RPBE": 3.81, "r2SCAN+rVV10": 5.13}, "clean": {"r2SCAN": 4.87, "PBEsol": 5.06, "RPBE": 4.12, "r2SCAN+rVV10": 5.44}}, "peak_traction_GPa": {"with_guests": {"r2SCAN": 38.2, "PBEsol": 38.4, "RPBE": 33.0, "r2SCAN+rVV10": 39.6}, "clean": {"r2SCAN": 35.3, "PBEsol": 34.9, "RPBE": 30.1, "r2SCAN+rVV10": 36.6}}, "cut": {"bonds_broken_in_the_cell": "16 Ru–Al of 2.58 Å, 8 Ru–Ru of 2.98 Å, 8 Al–Al of 2.98 Å", "outermost_atoms": "4 Ru + 4 Al on both faces", "gap_between_its_atomic_planes_ang": 2.11}, "perfect_crystal_r2SCAN": {"space_group": "Pm-3m (221)", "conventional_cell_to_which_the_indices_refer": {"a_ang": 2.981}, "atoms": [{"element": "Ru", "neighbours_ang": "8 Al at 2.582, 6 Ru at 2.981", "bader_charge_e": -2.05}, {"element": "Al", "neighbours_ang": "8 Ru at 2.582, 6 Al at 2.981", "bader_charge_e": 2.05}]}, "guest_in_the_crystal_r2SCAN": {"distance_from_the_cut's_middle_ang": 0.0, "neighbours_ang": "2 Al at 1.940, 4 Ru at 2.019", "bader_charge_e": -1.52, "expansion_along_the_normal_ang": 0.12, "starts_on_the_coarser_mesh": [{"start": "one of the search's", "ended": "as the one given"}, {"start": "a shake of the best", "energy_eV": 0.0}], "structure": {"cell_ang": [[5.962, -4.216, 0.0], [5.962, 4.216, 0.0], [0.0, -2.108, 14.872]], "atoms_ang": ["Ru 0.069 2.039 1.064", "Al -1.482 -0.003 1.046", "Ru 0.041 4.181 3.256", "Al -1.482 2.029 3.222", "Ru 0.007 6.299 5.323", "Al -1.482 4.192 5.334", "Ru -0.004 8.432 7.434", "Al -1.482 6.321 7.436", "Ru 0.007 10.565 9.544", "Al -1.482 8.454 9.564", "Ru 0.041 12.683 11.611", "Al -1.482 10.589 11.645", "Ru 0.069 14.825 13.803", "Al -1.482 12.967 13.499", "Ru 3.050 2.041 1.028", "Al 1.507 -0.059 1.088", "Ru 2.987 4.158 3.177", "Al 1.497 2.062 3.207", "Ru 2.988 6.308 5.323", "Al 1.524 4.195 5.336", "Ru 2.984 8.432 7.434", "Al 1.499 6.325 7.434", "Ru 2.988 10.557 9.545", "Al 1.473 8.454 9.532", "Ru 2.987 12.707 11.690", "Al 1.501 10.587 11.661", "Ru 3.050 14.824 13.839", "Al 1.491 12.708 13.779", "Ru 5.909 2.041 1.028", "Al 4.480 -0.318 1.368", "Ru 5.972 4.158 3.177", "Al 4.480 2.060 3.222", "Ru 5.971 6.308 5.323", "Al 4.480 4.195 5.304", "Ru 5.975 8.432 7.434", "Al 4.480 6.328 7.431", "Ru 5.971 10.557 9.545", "Al 4.480 8.457 9.534", "Ru 5.972 12.707 11.690", "Al 4.480 10.620 11.645", "Ru 5.909 14.824 13.839", "Al 4.480 12.652 13.821", "Ru 8.891 2.039 1.064", "Al 7.453 -0.059 1.088", "Ru 8.918 4.181 3.256", "Al 7.463 2.062 3.207", "Ru 8.953 6.299 5.323", "Al 7.435 4.195 5.336", "Ru 8.963 8.432 7.434", "Al 7.461 6.325 7.434", "Ru 8.953 10.565 9.544", "Al 7.486 8.454 9.532", "Ru 8.918 12.683 11.611", "Al 7.459 10.587 11.661", "Ru 8.891 14.825 13.803", "Al 7.468 12.708 13.779", "C -7.444 -1.053 14.869"]}}, "guest_on_a_face_r2SCAN": {"face": "upper", "height_over_the_host's_outermost_atom_ang": 1.07, "neighbours_ang": "2 Ru at 1.837, 2 Al at 2.437", "bader_charge_e": -0.83, "moment_muB": 0.0, "work_function_eV": {"upper_face": 5.07, "lower_face": 4.79}, "moment_muB_per_cell": 1.37, "starts_on_the_coarser_mesh": [{"start": "one of the search's", "ended": "as the one given"}, {"start": "a shake of the best", "energy_eV": 0.0}], "structure": {"cell_ang": [[5.962, -4.216, 0.0], [5.962, 4.216, 0.0], [0.0, 0.0, 25.1]], "atoms_ang": ["Ru 0.001 2.107 6.254", "Al -1.490 -0.001 6.297", "Ru 0.000 4.214 8.375", "Al -1.490 2.107 8.349", "Ru 0.001 6.323 10.455", "Al -1.490 4.217 10.469", "Ru 0.000 8.431 12.574", "Al -1.490 6.323 12.574", "Ru -0.010 10.539 14.679", "Al -1.490 8.426 14.692", "Ru -0.007 12.666 16.796", "Al -1.490 10.539 16.822", "Ru 0.004 14.754 18.935", "Al -1.490 12.591 18.882", "Ru 2.980 2.107 6.250", "Al 1.491 -0.001 6.297", "Ru 2.982 4.216 8.375", "Al 1.491 2.107 8.348", "Ru 2.982 6.323 10.456", "Al 1.491 4.215 10.469", "Ru 2.981 8.431 12.574", "Al 1.491 6.323 12.574", "Ru 2.980 10.539 14.677", "Al 1.491 8.431 14.695", "Ru 2.989 12.627 16.796", "Al 1.443 10.539 16.749", "Ru 2.949 14.754 18.907", "Al 1.491 12.647 18.879", "Ru 5.964 2.107 6.250", "Al 4.472 0.000 6.297", "Ru 5.962 4.216 8.375", "Al 4.472 2.107 8.347", "Ru 5.962 6.323 10.456", "Al 4.472 4.213 10.469", "Ru 5.962 8.431 12.574", "Al 4.472 6.323 12.574", "Ru 5.964 10.539 14.677", "Al 4.472 8.435 14.692", "Ru 5.955 12.627 16.796", "Al 4.472 10.539 16.772", "Ru 5.994 14.754 18.907", "Al 4.472 12.702 18.882", "Ru 8.943 2.107 6.254", "Al 7.453 -0.001 6.297", "Ru 8.944 4.214 8.375", "Al 7.452 2.107 8.348", "Ru 8.942 6.323 10.455", "Al 7.453 4.215 10.469", "Ru 8.943 8.431 12.574", "Al 7.453 6.323 12.574", "Ru 8.954 10.539 14.679", "Al 7.453 8.431 14.695", "Ru 8.951 12.666 16.796", "Al 7.501 10.539 16.749", "Ru 8.940 14.754 18.935", "Al 7.453 12.647 18.879", "C 4.472 2.107 20.005"]}}, "clean_slab_r2SCAN": {"work_function_eV": 4.8, "moment_muB_per_cell": 2.61, "largest_move_from_the_crystal's_sites_ang": 0.04}, "rigid_opening_with_guests_r2SCAN": {"columns": ["opening_ang", "energy_J_per_m2", "traction_GPa", "largest_moment_muB"], "rows": ["0 | 0.0 | -0.05 | –", "0.25 | 0.418 | 29.3 | –", "0.45 | 1.102 | 37.5 | –", "0.55 | 1.481 | 38.2 | –", "0.65 | 1.861 | 37.5 | –", "0.9 | 2.727 | 31.6 | 0.43", "1.4 | 3.948 | 17.8 | 0.56", "2.2 | 4.784 | 5.45 | 0.62", "apart | 5.129 | – | 0.64"]}, "rigid_opening_clean_r2SCAN": {"columns": ["opening_ang", "energy_J_per_m2", "traction_GPa", "largest_moment_muB"], "rows": ["0 | 0.0 | 0.04 | –", "0.25 | 0.389 | 27.1 | –", "0.45 | 1.019 | 34.6 | –", "0.53 | 1.299 | 35.3 | –", "0.65 | 1.712 | 34.2 | 0.27", "0.9 | 2.511 | 29.4 | 0.34", "1.4 | 3.653 | 16.9 | 0.35", "2.2 | 4.492 | 5.88 | 0.33", "apart | 4.876 | – | 0.32"]}, "notes_on_the_results": {"doubts": ["From either of two starts, a single point for PBEsol's value kept under half the moments of the state that it repeats, so it may be another magnetic state's.", "From either of two starts, a single point for RPBE's value kept under half the moments of the state that it repeats, so it may be another magnetic state's.", "r²SCAN gave the host's atoms at the faces moments of up to 0.64 μB, though the crystal isn't a magnet. It tends to overstate metals' magnetism."]}, "run_times": ["r²SCAN relaxation of the crystal, in VASP (2 atoms): 242 s on 16 vCPUs (AMD EPYC).", "a search of cuts and their faces on the learned potential PET-MAD (14 atoms): 96 s on 16 vCPUs (AMD EPYC).", "r²SCAN relaxation of a slab, in VASP, 2 runs (14 atoms): 678 to 755 s each on 16 vCPUs (AMD EPYC, Intel Xeon).", "r²SCAN relaxation of a slab, from a shake, in VASP (14 atoms): 1,520 s on 16 vCPUs (AMD EPYC).", "a search of faces in a wider cell on the learned potential PET-MAD (56 atoms): 302 s on 16 vCPUs (AMD EPYC).", "r²SCAN relaxation of a slab, in VASP, 3 runs (56 to 57 atoms): 3,543 to 13,468 s each on 32 vCPUs (AMD EPYC, Intel Xeon).", "r²SCAN relaxation of a slab, from a shake, in VASP, 2 runs (56 to 57 atoms): 10,209 to 13,866 s each on 32 vCPUs (AMD EPYC).", "a search of a guest's sites on the learned potential PET-MAD (56 atoms): 120 s on 16 vCPUs (AMD EPYC).", "r²SCAN single point of the closed cell, in VASP, 3 runs (56 to 57 atoms): 1,090 to 2,026 s each on 32 vCPUs (AMD EPYC).", "r²SCAN single point of a slab, in VASP, 7 runs (56 to 57 atoms): 4,129 to 13,176 s each on 32 vCPUs (AMD EPYC, Intel Xeon).", "r²SCAN single point of a partly opened cut, in VASP, 14 runs (56 to 57 atoms): 1,471 to 12,269 s each on 32 vCPUs (AMD EPYC, Intel Xeon).", "PBEsol relaxation of the crystal, in VASP (2 atoms): 28 s on 16 vCPUs (AMD EPYC).", "PBEsol single point of the closed cell, in VASP, 2 runs (56 to 57 atoms): 920 to 1,162 s each on 32 vCPUs (AMD EPYC, Intel Xeon).", "PBEsol single point of a slab, in VASP, 8 runs (56 to 57 atoms): 2,849 to 9,308 s each on 32 vCPUs (AMD EPYC, Intel Xeon).", "PBEsol single point of a partly opened cut, in VASP, 2 runs (56 to 57 atoms): 1,486 to 1,773 s each on 32 vCPUs (AMD EPYC, Intel Xeon).", "RPBE relaxation of the crystal, in VASP (2 atoms): 31 s on 16 vCPUs (AMD EPYC).", "RPBE single point of the closed cell, in VASP, 2 runs (56 to 57 atoms): 760 to 1,847 s each on 32 vCPUs (Intel Xeon).", "RPBE single point of a slab, in VASP, 8 runs (56 to 57 atoms): 4,161 to 10,392 s each on 32 vCPUs (AMD EPYC, Intel Xeon).", "RPBE single point of a partly opened cut, in VASP, 2 runs (56 to 57 atoms): 1,496 to 2,005 s each on 32 vCPUs (AMD EPYC, Intel Xeon).", "r²SCAN+rVV10 single point of the closed cell, in VASP, 2 runs (56 to 57 atoms): 1,800 to 1,974 s each on 32 vCPUs (AMD EPYC, Intel Xeon).", "r²SCAN+rVV10 single point of a slab, in VASP, 6 runs (56 to 57 atoms): 3,779 to 15,322 s each on 32 vCPUs (AMD EPYC, Intel Xeon).", "r²SCAN+rVV10 single point of a partly opened cut, in VASP, 2 runs (56 to 57 atoms): 1,692 to 2,053 s each on 32 vCPUs (AMD EPYC, Intel Xeon).", "a search of a guest's sites under the faces on the learned potential PET-MAD (56 atoms): 33 s on 16 vCPUs (AMD EPYC).", "r²SCAN trial of moments, in VASP, 2 runs (57 atoms): 2,884 to 5,793 s each on 32 vCPUs (AMD EPYC).", "a search of a guest's sites in the crystal on the learned potential PET-MAD (56 atoms): 175 s on 16 vCPUs (AMD EPYC).", "r²SCAN relaxation of the crystal with its guest, in VASP (57 atoms): 2,565 s on 32 vCPUs (AMD EPYC).", "r²SCAN relaxation of the crystal with its guest, from a shake, in VASP (57 atoms): 5,777 s on 32 vCPUs (AMD EPYC)."]}